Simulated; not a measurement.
{"material": "F-43m SiGe(110) on R3c BiFeO₃(11-20)", "family": "junctions of semiconductors and insulators", "design": {"substrate": "BiFeO3", "film": "SiGe", "fit": 1}, "method": "One abrupt interface between two stoichiometric slabs in vacuum, at 0 K, with the film strained to the substrate. Indices are on the axes of each space group's standard setting. Each crystal was relaxed beforehand in r²SCAN+rVV10 in VASP. The learned potential PET-MAD ranked its faces and endings, and with D3 chose the arrangement, and but for magnetic metals and some other magnets set the film's thinning and inner displacements and each slab's far face, which DFT holds as they are. r²SCAN+rVV10 in our DFT code (PAW, 480 eV, dipole correction) relaxed up to 6 Å on each side of the interface, and the same atoms of each slab alone, for up to three pairs of endings. The values are those of the pair with the highest work of separation less the cost of its two cuts, which is the potential's less what the bare slabs gain in DFT. Band edges are those of the unstrained bulk crystals in HSE06, plus any spin–orbit shift from r²SCAN in VASP, lined up by the atoms' potentials in each slab's middle, and followed to the interface along any field there.", "check_against_measurements": {"summary": "The valence offsets were compared with published measurements on 103 pairs, whatever face was measured, and the conduction offsets on 40, many of them derived from measured gaps. They were 0.91 and 0.93 eV off (root mean square). Half of the valence offsets were within 0.38 eV, but 19 missed by over 1 eV, and the worst by 3.9 eV. Sorted afterwards, those with a face that is said to be made neutral by a partly filled plane, or with a warning of a field, did no better than predicting no change, and those with a gap of over 6 eV were about 1.2 eV off. The work and the dipole are unchecked. About a fifth of the library was added after this comparison: most of its magnets, ordered alloys and semimetals, every crystal of over 24 atoms, and those with Pr, Nd or a noble gas.", "properties": {"valence offset": {"bar": "missed, with a mean error in a change of 0.92 eV, against a bar of 0.35 and 1.76 for predicting no change", "least_change_taken_as_resolved": "0.95 eV"}, "conduction offset": {"bar": "missed, with a mean error in a change of 0.70 eV, against a bar of 0.35 and 1.42 for predicting no change", "least_change_taken_as_resolved": "0.95 eV"}}}, "known_limit": "Our DFT code often warns that a k-mesh, which is shifted off Γ, lacks the crystal's symmetry. For 107 bulk crystals with that warning, the HSE06 gaps were within 0.1 eV of VASP's. Its effect on the slabs is untested.", "warnings": ["HSE06 can miss a magnet's gap by over 1 eV. It makes those of iron(III)'s and chromium(III)'s oxides too wide, and those of manganese(II)'s compounds too narrow.", "Nothing tests how far the two crystals would react in time, or whether this interface could be grown. Other faces, endings or oxygen contents can give very different values."], "caution": "Some of these results are doubtful; see the notes after them.", "substrate": {"formula": "BiFeO3", "space_group": "R3c", "lattice_lengths_A": [5.558, 5.558, 13.717], "face": "(11-20)", "cells_in_the_ending": 1, "outer_planes_before_relaxing": "O, O at 0.4 Å, O at 1.1 Å, Bi₂Fe₂ at 1.5 Å (the cut goes through a plane of O₃, and leaves it partly filled, with O)", "on_the_relaxed_bare_face": "each element's outermost atom lies at a depth of 0.0 Å for O, 1.1 Å for Bi and 1.4 Å for Fe", "space_group_note": "The group is that without the spins. The cell was relaxed in a magnetic order of lower symmetry.", "hse06_gap_eV": 3.38, "r2scan_rvv10_gap_without_spin_orbit_coupling_eV": 1.89, "spin_orbit_coupling_included": false, "bare_ionisation_energy_eV": 7.46, "bare_electron_affinity_eV": 4.08}, "film": {"formula": "SiGe", "space_group": "F-43m", "lattice_lengths_A": [5.53, 5.53, 5.53], "face": "(110)", "cells_in_the_ending": 1, "outer_planes_before_relaxing": "SiGe, SiGe at 2.0 Å", "on_the_relaxed_bare_face": "each element's outermost atom lies at a depth of 0.0 Å for Ge and 0.7 Å for Si", "note": "The lattice lengths are the unstrained crystal's, and the bare levels the strained film's.", "hse06_gap_eV": 1.01, "r2scan_rvv10_gap_without_spin_orbit_coupling_eV": 0.72, "spin_orbit_coupling_included": true, "bare_ionisation_energy_eV": 5.15, "bare_electron_affinity_eV": 4.14}, "fit": "2 cells of SiGe(110) on 1 of BiFeO₃(11-20), with [001] along [1-10-1], in 44.0 Å² and 122 atoms; the film is strained by +1.3% and +0.5% in the plane and −0.4% along its normal", "values": {"valence_offset_eV": 2.73, "conduction_offset_eV": 0.36, "work_of_separation_J_per_m2": 2.54, "shortest_distance_across_A": 1.66, "interface_dipole_eV": 0.42, "alignment": "staggered (type II), with the lower conduction edge in BiFeO₃ and the higher valence edge in SiGe"}, "standard_errors": {"valence_offset_eV": 0.2, "conduction_offset_eV": 0.2, "interface_dipole_eV": 0.2}, "definitions": {"valence_offset_eV": "The film's valence edge less the substrate's.", "conduction_offset_eV": "The film's conduction edge less the substrate's.", "work_of_separation_J_per_m2": "The energy to part the interface into two relaxed slabs, with the film still strained.", "shortest_distance_across_A": "The shortest distance between an atom of the substrate and one of the film.", "interface_dipole_eV": "How far joining raises the film's levels against the substrate's, from where a common vacuum level puts them.", "standard_errors": "Rough allowances for tied endings, a field in a slab, charge in r²SCAN's bands or a semimetal's gap on the k-mesh. They aren't statistical, and leave out the method's own error."}, "search": ["the learned potential PET-MAD, with D3's dispersion, relaxed 48 placings of 3 pairs of endings, and has a work of separation of 2.19 J/m² for this one", "BiFeO₃ ends, before relaxing and in one cell of its face, in O, O at 0.4 Å, O at 1.1 Å, Bi₂Fe₂ at 1.5 Å (the cut goes through a plane of O₃, and leaves it partly filled, with O)", "SiGe ends, before relaxing and in one cell of its face, in SiGe, SiGe at 2.0 Å", "the far face of SiGe, away from the interface, is capped with hydrogen, which the count of atoms includes", "the potential has no spin, and was given Ga in place of Fe"], "other_endings": ["in the same DFT with BiFeO₃ ending in O, O at 0.4 Å, O at 1.3 Å, Bi₂Fe₂ at 1.7 Å (the cut goes through a plane of O₂, and leaves it partly filled, with O), which ranks 0.11 J/m² behind: valence offset +2.51 eV, conduction offset +0.14 eV, dipole +0.40 eV and work of separation 2.40 J/m², with a bare ionisation energy of 7.25 eV for BiFeO₃ and Si–O nearest across (its joined cell's furthest atom, of O, moved 0.97 Å; less sure, for states deep in a bare slab's gap)", "in the same DFT with BiFeO₃ ending in O₂, O at 0.9 Å, Bi₂Fe₂ at 1.3 Å, O at 1.7 Å (the cut goes through a plane of O₃, and leaves it partly filled, with O₂), which ranks 0.35 J/m² behind: valence offset +2.42 eV, conduction offset +0.05 eV, dipole +0.38 eV and work of separation 2.13 J/m², with a bare ionisation energy of 7.19 eV for BiFeO₃ and Si–O nearest across (its joined cell's furthest atom, of Bi, moved 1.13 Å; less sure, for states deep in a bare slab's gap and the start of a reaction or of mixing)"], "bonding": "shortest distance across 1.66 Å (Si–O, the film's atom first); contacts within 1.17 times their covalent radii and 0.7 Å of both atoms' shortest: Si–O 4.5 per nm² at 1.66 Å, Ge–Bi 4.5 per nm² at 2.85–2.88 Å", "magnetism": ["bulk BiFeO₃ is antiferromagnetic, with 4.0 µB on Fe, which came lowest from 6 collinear starts in VASP's r²SCAN before it was relaxed, by 89 meV for each magnetic atom; longer and non-collinear orders weren't tried, and the real crystal's may differ", "in our DFT code's spheres, which differ from VASP's, its magnetic atoms nearest the interface have 3.6 µB on Fe, against 3.5 to 3.6 µB on Fe at the bare face; inside the slab they have 3.7 µB on Fe", "BiFeO₃'s cells are counted as magnetic ones, and its slab's moments needn't cancel", "BiFeO₃'s edges leave out spin–orbit coupling", "with spins started as in the bulk, the joined cell has 0.0 µB, and its parts 0.0"], "moments_of_the_structures_atoms_bohr_magnetons": [-0.18, 0.09, -0.06, 0.0, -0.0, 3.6, -3.5, 0.11, -0.01, 0.07, 0.03, -0.05, -0.07, -0.0, 0.0, 3.69, -3.69, 0.06, 0.05, 0.06, -0.08, -0.06, -0.06, -0.0, 0.0, 3.72, -3.74, 0.07, 0.07, 0.07, -0.06, -0.06, -0.06, -0.0, 0.0, 3.74, -3.74, 0.07, 0.06, 0.06, -0.06, -0.07, -0.06, -0.0, 0.0, 3.73, -3.74, 0.05, 0.04, 0.09, -0.04, -0.08, -0.01, 0.0, 0.0, 3.71, -3.7, 0.03, 0.03, -0.05, -0.04, 0.07, -0.01, 0.0, -0.0, 3.56, -3.59, -0.0, -0.11, 0.11, 0.0, 0.0, 0.0, -0.0, 0.0, 0.0, 0.0, -0.0, -0.0, 0.0, 0.0, -0.0, -0.0, 0.0, 0.0, -0.0, -0.0, 0.0, 0.0, -0.0, -0.0, 0.0, 0.0, -0.0, -0.0, 0.0, 0.0, 0.0, 0.0, 0.0, 0.0, 0.0, 0.0, 0.0, 0.0, 0.0, 0.0, 0.0, 0.0, 0.0, 0.0, 0.0, 0.0, 0.0, 0.0, 0.0, 0.0, 0.0, 0.0, 0.0, 0.0, 0.0], "structure": {"cell_A": [[5.586, 0.0, 0.0], [0.056, 7.88, 0.0], [0.0, 0.0, 57.6]], "symbols": "O O O Bi Bi Fe Fe O O O O O O Bi Bi Fe Fe O O O O O O Bi Bi Fe Fe O O O O O O Bi Bi Fe Fe O O O O O O Bi Bi Fe Fe O O O O O O Bi Bi Fe Fe O O O O O O Bi Bi Fe Fe O O O Ge Si Ge Si Ge Si Ge Si Ge Si Ge Si Ge Si Ge Si Ge Si Ge Si Ge Si Ge Si H H Ge Si Ge Si Ge Si Ge Si Ge Si Ge Si Ge Si Ge Si Ge Si Ge Si Ge Si Ge Si H H", "substrate_atoms": 70, "positions_from_the_learned_potential_A": [[1.24, 6.65, 7.11], [1.95, 2.04, 7.46], [0.56, 4.12, 8.11], [2.81, 3.88, 8.36], [2.51, 0.03, 8.11], [0.45, 2.3, 8.72], [0.47, 5.92, 8.6], [0.59, 0.46, 9.03], [2.13, 5.9, 9.61], [4.46, 2.7, 9.7], [1.82, 2.82, 10.03], [4.9, 6.09, 10.05], [3.37, 0.31, 10.87], [0.01, 0.08, 11.25], [5.61, 4.1, 11.33], [3.13, 6.19, 11.19], [3.16, 2.2, 11.23], [3.43, 4.31, 11.65], [4.88, 2.17, 12.35], [1.76, 6.55, 12.52], [4.55, 6.59, 12.72], [2.11, 2.11, 12.86], [0.61, 4.24, 13.6], [2.86, 3.97, 13.99], [2.83, 0.03, 13.99], [0.33, 2.19, 13.99], [0.36, 6.13, 13.99], [0.58, 0.3, 14.37], [2.14, 6.05, 15.11], [4.52, 2.65, 15.26], [1.73, 2.65, 15.49], [4.93, 6.05, 15.64], [3.37, 0.3, 16.38], [0.04, 0.03, 16.77], [0.07, 3.97, 16.77], [3.15, 6.13, 16.77], [3.13, 2.19, 16.77], [3.4, 4.24, 17.15], [4.9, 2.11, 17.89], [1.76, 6.59, 18.04], [4.55, 6.59, 18.27], [2.11, 2.11, 18.42], [0.61, 4.24, 19.16], [2.86, 3.97, 19.54], [2.83, 0.03, 19.54], [0.33, 2.19, 19.54], [0.36, 6.13, 19.54], [0.58, 0.3, 19.93], [2.14, 6.05, 20.67], [4.56, 2.52, 20.93], [1.78, 2.59, 21.0], [4.95, 6.14, 21.24], [3.41, 0.19, 22.2], [0.11, 0.1, 22.21], [0.13, 4.02, 22.37], [3.02, 6.19, 22.32], [3.16, 2.12, 22.29], [3.4, 4.4, 22.71], [4.67, 2.45, 23.66], [1.4, 6.43, 23.31], [4.12, 6.0, 24.76], [1.97, 2.17, 23.72], [0.75, 4.25, 24.72], [3.03, 3.95, 24.96], [3.39, 7.86, 25.64], [0.5, 2.01, 24.83], [0.44, 6.14, 24.93], [5.46, 0.22, 24.83], [1.53, 6.23, 26.47], [1.41, 2.06, 26.46], [2.06, 6.02, 49.22], [3.39, 4.04, 49.24], [4.79, 0.11, 47.32], [0.62, 6.01, 47.32], [2.03, 6.02, 45.38], [3.38, 0.11, 45.38], [4.79, 0.12, 43.43], [0.63, 6.02, 43.43], [2.03, 6.03, 41.48], [3.38, 0.11, 41.48], [4.79, 0.12, 39.54], [0.63, 6.02, 39.54], [2.03, 6.03, 37.59], [3.38, 0.11, 37.59], [4.79, 0.12, 35.64], [0.63, 6.02, 35.64], [2.03, 6.03, 33.69], [3.38, 0.11, 33.69], [4.79, 0.12, 31.76], [0.63, 6.01, 31.74], [2.06, 6.01, 29.81], [3.35, 0.12, 29.84], [4.78, 0.1, 27.98], [0.63, 6.02, 27.88], [1.19, 6.03, 50.49], [4.25, 4.03, 50.46], [2.03, 2.08, 49.22], [3.36, 0.1, 49.24], [4.81, 4.05, 47.32], [0.59, 2.07, 47.32], [2.0, 2.08, 45.38], [3.41, 4.05, 45.38], [4.81, 4.06, 43.43], [0.6, 2.08, 43.43], [2.01, 2.09, 41.48], [3.41, 4.05, 41.48], [4.81, 4.06, 39.54], [0.6, 2.08, 39.54], [2.01, 2.09, 37.59], [3.41, 4.05, 37.59], [4.81, 4.06, 35.64], [0.6, 2.08, 35.64], [2.01, 2.09, 33.69], [3.41, 4.05, 33.69], [4.8, 4.05, 31.74], [0.62, 2.09, 31.73], [2.02, 2.11, 29.78], [3.47, 4.05, 29.74], [4.73, 4.08, 27.71], [0.53, 2.13, 27.87], [1.16, 2.09, 50.49], [4.22, 0.09, 50.46]], "relaxed_positions_A": [[1.24, 6.65, 7.11], [1.95, 2.04, 7.46], [0.56, 4.12, 8.11], [2.81, 3.88, 8.36], [2.51, 0.03, 8.11], [0.45, 2.3, 8.72], [0.47, 5.92, 8.6], [0.59, 0.46, 9.03], [2.13, 5.9, 9.61], [4.46, 2.7, 9.7], [1.82, 2.82, 10.03], [4.9, 6.09, 10.05], [3.37, 0.31, 10.87], [0.01, 0.08, 11.25], [5.61, 4.1, 11.33], [3.13, 6.19, 11.19], [3.16, 2.2, 11.23], [3.43, 4.31, 11.65], [4.88, 2.17, 12.35], [1.76, 6.55, 12.52], [4.55, 6.59, 12.72], [2.11, 2.11, 12.86], [0.61, 4.24, 13.6], [2.86, 3.97, 13.99], [2.83, 0.03, 13.99], [0.33, 2.19, 13.99], [0.36, 6.13, 13.99], [0.58, 0.3, 14.37], [2.14, 6.05, 15.11], [4.52, 2.65, 15.26], [1.73, 2.65, 15.49], [4.93, 6.05, 15.64], [3.37, 0.3, 16.38], [0.04, 0.03, 16.77], [0.07, 3.97, 16.77], [3.15, 6.13, 16.77], [3.13, 2.19, 16.77], [3.4, 4.24, 17.15], [4.9, 2.11, 17.89], [1.76, 6.59, 18.04], [4.55, 6.59, 18.27], [2.11, 2.11, 18.42], [0.61, 4.24, 19.16], [2.86, 3.97, 19.54], [2.83, 0.03, 19.54], [0.33, 2.19, 19.54], [0.36, 6.13, 19.54], [0.58, 0.3, 19.93], [2.14, 6.05, 20.67], [4.7, 2.36, 21.07], [1.86, 2.62, 20.9], [4.9, 6.12, 21.23], [3.35, 0.25, 22.22], [0.02, 0.17, 22.2], [0.13, 4.1, 22.31], [3.07, 6.11, 22.43], [3.02, 2.24, 22.44], [3.47, 4.2, 22.55], [3.98, 2.16, 24.33], [1.35, 6.18, 23.26], [3.99, 6.16, 24.39], [1.34, 2.18, 23.34], [-0.02, 4.16, 24.65], [3.34, 4.16, 25.3], [3.34, 8.1, 25.4], [0.33, 2.13, 24.87], [0.37, 6.15, 24.84], [5.53, 0.2, 24.77], [1.51, 6.08, 26.39], [1.48, 2.15, 26.41], [2.06, 6.04, 49.19], [3.39, 4.06, 49.2], [4.79, 0.14, 47.28], [0.63, 6.04, 47.28], [2.04, 6.05, 45.34], [3.38, 0.13, 45.34], [4.79, 0.14, 43.39], [0.63, 6.05, 43.39], [2.04, 6.05, 41.44], [3.38, 0.14, 41.44], [4.79, 0.14, 39.5], [0.63, 6.05, 39.5], [2.04, 6.05, 37.55], [3.38, 0.14, 37.55], [4.79, 0.14, 35.6], [0.63, 6.05, 35.6], [2.04, 6.05, 33.66], [3.38, 0.14, 33.66], [4.79, 0.14, 31.71], [0.63, 6.04, 31.7], [2.04, 6.06, 29.75], [3.38, 0.14, 29.77], [4.77, 0.17, 27.83], [0.63, 6.07, 27.81], [1.19, 6.05, 50.45], [4.25, 4.05, 50.42], [2.03, 2.1, 49.19], [3.37, 0.12, 49.2], [4.82, 4.08, 47.28], [0.6, 2.1, 47.28], [2.01, 2.11, 45.34], [3.41, 4.07, 45.34], [4.82, 4.08, 43.39], [0.61, 2.11, 43.39], [2.01, 2.11, 41.44], [3.41, 4.08, 41.44], [4.82, 4.08, 39.5], [0.61, 2.11, 39.5], [2.01, 2.11, 37.55], [3.41, 4.08, 37.55], [4.82, 4.08, 35.6], [0.61, 2.11, 35.6], [2.01, 2.11, 33.66], [3.41, 4.08, 33.66], [4.82, 4.08, 31.7], [0.61, 2.11, 31.7], [2.02, 2.12, 29.76], [3.42, 4.09, 29.75], [4.79, 4.11, 27.79], [0.6, 2.14, 27.82], [1.16, 2.11, 50.45], [4.22, 0.11, 50.42]], "largest_force_eV_per_A": 0.079}, "notes_on_the_results": {"warnings": ["BiFeO₃'s bare levels, and so the dipole, are those of its partly filled plane, and may be far from a real surface's. So may the line-up, where the crystals hardly bond.", "Alone, the slab of SiGe has states deep in its gap, as a face that isn't fully reconstructed does. Its bare levels, the dipole and the work may therefore be far from a real surface's, and so may the line-up where the crystals hardly bond.", "In r²SCAN's narrower gaps the two crystals' bands overlap, so charge that passes between them may make the offsets too small.", "The joined cell has rearranged, moving an atom of O in BiFeO₃ by 1.3 Å, and another search could end elsewhere.", "The crystals have begun to react or mix, and the values include that. These atoms have lost at least half of their shortest bonds to their own crystal, and are bonded to the other: 2 O of BiFeO₃ (from Bi to Si)."]}, "run_times": ["structure search with the learned potential PET-MAD and D3 (122 atoms): 376 s on 16 vCPUs (AMD EPYC).", "r²SCAN+rVV10 potentials and edges of a bulk crystal in our DFT code, 2 runs (2 to 10 atoms): 3 to 40 s each on 16 vCPUs (AMD EPYC).", "HSE06 band edges of a bulk crystal in our DFT code, 2 runs (2 to 10 atoms): 4 to 28 s each on 16 vCPUs (AMD EPYC).", "r²SCAN+rVV10 relaxation of a slab in our DFT code, 7 runs (52 to 122 atoms): 50 to 3,149 s each on 16 vCPUs (AMD EPYC, Intel Xeon).", "r²SCAN+rVV10 single point of a slab in our DFT code, 3 runs (122 atoms): 273 to 372 s each on 60 vCPUs (Intel Xeon).", "r²SCAN+rVV10 single point of a slab in our DFT code, 4 runs (52 to 70 atoms): 44 to 233 s each on 16 vCPUs (AMD EPYC, Intel Xeon)."]}